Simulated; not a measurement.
{"material": "Fddd TiSi₂(001) on C2/m MnPS₃(001)", "family": "metals on semiconductors and insulators", "design": {"substrate": "MnPS3", "film": "TiSi2", "fit": 1}, "method": "One abrupt interface between two stoichiometric slabs in vacuum, at 0 K, with the film strained to the substrate. Indices are on the axes of each space group's standard setting. Each crystal was relaxed beforehand in r²SCAN+rVV10 in VASP. The learned potential PET-MAD ranked its faces and endings, and with D3 chose the arrangement, and but for magnetic metals and some other magnets set the film's thinning and inner displacements and each slab's far face, which DFT holds as they are. r²SCAN+rVV10 in our DFT code (PAW, 480 eV, dipole correction) relaxed up to 6 Å on each side of the interface, and the same atoms of each slab alone, for up to three pairs of endings. The values are those of the pair with the highest work of separation less the cost of its two cuts, which is the potential's less what the bare slabs gain in DFT. Band edges are those of the unstrained bulk crystals in HSE06, plus any spin–orbit shift from r²SCAN in VASP, lined up by the atoms' potentials in each slab's middle, and followed to the interface along any field there.", "check_against_measurements": {"summary": "The barriers were compared with published measurements on 249 pairs, whatever face was measured and with a pair's two barriers related by its measured gap, and were 0.45 eV off for electrons and 0.53 for holes (root mean square), with the largest misses on wide gaps. Their differences between two substrates under one metal beat predicting none, though for electrons only narrowly without the gaps of over 5 eV, but those between two metals on one substrate didn't: they were 0.44 eV off against 0.38, though 70% of those measured at 0.2 eV or more had the right sign. The works were compared with those of 62 pairs, mostly from liquid drops on ceramics or glass and then raised by 28% (the median by which the solid metals' calculated surface energies exceed their liquids' measured surface tensions), and were 0.76 J/m² too high on average, most of all on nitrides, SiC and diamond, and their differences were worse than predicting none (1.04 against 0.54 J/m²). The dipole is unchecked. Where two metals' barriers were calculated to differ by 0.65 eV or more, the measured difference was typically a third of that, so a ranking of metals is the calculation's, and may not hold in real contacts. The 25 electron barriers that were calculated at 0.6 eV or less, with 1.5 eV or more for holes, were 0.5 eV too low on average. About a fifth of the library was added after this comparison: most of its magnets, ordered alloys and semimetals, every crystal of over 24 atoms, and those with Pr, Nd or a noble gas. Eleven electron barriers with those metals, seven of them Cr's, were then 0.77 eV off, or 0.43 without Cr on BN, which was 2.2 eV too low. Three more were stopped unfinished.", "properties": {"electron barrier": {"bar": "missed, with an error in a change of substrate of 0.63 eV, against a bar of 0.40 and 1.31 for predicting no change", "least_change_taken_as_resolved": "0.65 eV"}, "hole barrier": {"bar": "missed, with an error in a change of substrate of 0.80 eV, against a bar of 0.40 and 1.71 for predicting no change", "least_change_taken_as_resolved": "0.8 eV"}}, "failed": {"a barrier's change between two metals on one substrate": "an error of 0.44 eV, against a bar of 0.40 and 0.38 for predicting no change", "work of separation": "an error in a change of 1.04 J/m², against a bar of 0.45 and 0.54 for predicting no change"}}, "known_limit": "Against measurements of liquid metals on crystals with a gap, this method's works of separation did worse than predicting no change. They are those of ideal, clean faces, and can be many times the measured ones, above all on diamond, SiC and nitrides.", "warnings": ["HSE06 can miss a magnet's gap by over 1 eV. It makes those of iron(III)'s and chromium(III)'s oxides too wide, and those of manganese(II)'s compounds too narrow.", "Nothing tests how far the two crystals would react in time, or whether this interface could be grown. Other faces, endings or oxygen contents can give very different values."], "substrate": {"formula": "MnPS3", "space_group": "C2/m", "lattice_lengths_A": [6.027, 10.438, 6.794], "face": "(001)", "cells_in_the_ending": 1, "outer_planes_before_relaxing": "S₃, P at 0.5 Å, Mn₂ at 1.6 Å, P at 2.7 Å", "on_the_relaxed_bare_face": "each element's outermost atom lies at a depth of 0.0 Å for S, 0.5 Å for P and 1.6 Å for Mn", "space_group_note": "The group is that without the spins. The cell was relaxed in a magnetic order of lower symmetry.", "hse06_gap_eV": 2.99, "r2scan_rvv10_gap_without_spin_orbit_coupling_eV": 1.91, "spin_orbit_coupling_included": false, "bare_ionisation_energy_eV": 6.69, "bare_electron_affinity_eV": 3.7}, "film": {"formula": "TiSi2", "space_group": "Fddd", "lattice_lengths_A": [4.777, 8.226, 8.508], "face": "(001)", "cells_in_the_ending": 1, "outer_planes_before_relaxing": "TiSi₂, TiSi₂ at 2.1 Å", "on_the_relaxed_bare_face": "each element's outermost atom lies at a depth of 0.0 Å for Ti and 0.1 Å for Si", "note": "The lattice lengths are the unstrained crystal's, and the bare levels the strained film's.", "bare_work_function_eV": 3.79}, "fit": "7 cells of TiSi₂(001) on 4 of MnPS₃(001), with [2-10] along [1-10], in 125.8 Å² and 246 atoms; the film is strained by −4.1% and −4.6% in the plane and +2.1% along its normal", "values": {"electron_barrier_eV": 0.69, "hole_barrier_eV": 2.3, "work_of_separation_J_per_m2": 0.65, "shortest_distance_across_A": 2.5, "interface_dipole_eV": -0.61}, "standard_errors": {}, "definitions": {"electron_barrier_eV": "The substrate's conduction edge less the Fermi level.", "hole_barrier_eV": "The Fermi level less the substrate's valence edge.", "work_of_separation_J_per_m2": "The energy to part the interface into two relaxed slabs, with the film still strained.", "shortest_distance_across_A": "The shortest distance between an atom of the substrate and one of the film.", "interface_dipole_eV": "How far joining raises the film's levels against the substrate's, from where a common vacuum level puts them."}, "search": ["the learned potential PET-MAD, with D3's dispersion, relaxed 32 placings, and has a work of separation of 0.64 J/m² for this one", "MnPS₃ ends, before relaxing and in one cell of its face, in S₃, P at 0.5 Å, Mn₂ at 1.6 Å, P at 2.7 Å", "TiSi₂ ends, before relaxing and in one cell of its face, in TiSi₂, TiSi₂ at 2.1 Å", "the potential has no spin, and was given Mg in place of Mn", "in the search, magnetic MnPS₃ kept its bulk's structure throughout"], "other_endings": [], "bonding": "shortest distance across 2.50 Å (Si–P, the film's atom first); contacts within 1.17 times their covalent radii and 0.7 Å of both atoms' shortest: Si–P 0.8 per nm² at 2.50 Å, Ti–S 4.8 per nm² at 2.58–3.01 Å", "magnetism": ["bulk MnPS₃ is antiferromagnetic, with 4.4 µB on Mn, which came lowest from 10 collinear starts in VASP's r²SCAN before it was relaxed, though another nearly ties with it; longer and non-collinear orders weren't tried, and the real crystal's may differ", "in our DFT code's spheres, which differ from VASP's, its magnetic atoms nearest the interface have 4.2 to 4.3 µB on Mn, against 4.3 µB on Mn at the bare face; inside the slab they have 4.3 µB on Mn", "MnPS₃'s cells are counted as magnetic ones, and its slab's moments needn't cancel", "with spins started as in the bulk, the joined cell has 0.0 µB, and its parts 0.0"], "moments_of_the_structures_atoms_bohr_magnetons": [0.0, -0.0, -0.0, 0.0, 4.33, -4.33, -0.0, 0.0, 0.0, -0.0, -0.0, 0.0, -0.0, -0.0, 4.33, -4.33, 0.0, 0.0, -0.0, -0.0, -0.0, -0.0, 0.0, 0.0, 4.24, -4.25, -0.0, 0.0, 0.0, -0.0, 0.0, -0.0, -0.0, 0.0, 4.33, -4.33, -0.0, 0.0, 0.0, -0.0, -0.0, 0.0, -0.0, 0.0, 4.33, -4.33, -0.0, 0.0, 0.0, -0.0, -0.0, -0.0, -0.0, 0.0, 4.24, -4.26, 0.0, 0.0, -0.0, 0.0, 0.0, -0.0, -0.0, -0.0, 4.33, -4.33, -0.0, 0.0, 0.0, -0.0, -0.0, 0.0, -0.0, -0.0, 4.33, -4.33, -0.0, 0.0, 0.0, 0.0, -0.0, -0.0, -0.0, 0.0, 4.24, -4.25, 0.0, -0.0, -0.0, 0.0, 0.0, -0.0, -0.0, -0.0, 4.33, -4.33, 0.0, 0.0, 0.0, -0.0, 0.0, 0.0, -0.0, 0.0, 4.33, -4.33, 0.0, 0.0, 0.0, -0.0, 0.0, 0.0, -0.0, 0.0, 4.25, -4.25, 0.0, 0.0, 0.0, 0.0, 0.0, -0.0, 0.0, -0.0, -0.0, 0.0, -0.0, -0.0, -0.0, -0.0, -0.0, -0.0, 0.0, 0.0, -0.0, 0.0, 0.0, -0.0, 0.0, 0.0, -0.0, -0.0, 0.0, 0.0, -0.0, 0.0, -0.0, -0.0, -0.0, -0.0, 0.0, -0.0, -0.0, -0.02, 0.0, 0.0, 0.0, -0.0, -0.0, 0.0, 0.0, 0.0, 0.0, -0.0, -0.0, 0.0, 0.0, 0.0, 0.0, -0.0, -0.0, -0.0, 0.0, 0.0, 0.0, -0.0, 0.0, -0.0, -0.0, -0.0, -0.0, -0.0, -0.0, -0.0, 0.0, -0.0, -0.0, -0.0, 0.0, -0.01, 0.0, -0.0, -0.0, 0.0, -0.0, 0.0, 0.0, -0.0, 0.0, -0.0, 0.0, -0.0, 0.0, -0.0, 0.0, 0.0, -0.0, -0.01, -0.0, 0.0, -0.0, 0.0, 0.0, -0.0, 0.0, -0.0, 0.0, -0.0, -0.0, -0.0, -0.0, -0.0, -0.0, -0.0, 0.0, 0.02, 0.0, -0.0, -0.0, 0.0, -0.0, -0.0, -0.0, -0.0, -0.0, -0.0, 0.0, 0.0, -0.0, 0.0, -0.0, 0.0, 0.0, -0.01, 0.0, -0.0], "structure": {"cell_A": [[6.027, -10.438, 0.0], [12.055, 0.0, 0.0], [0.0, 0.0, 43.2]], "symbols": "S S S P Mn Mn P S S S S S S P Mn Mn P S S S S S S P Mn Mn P S S S S S S P Mn Mn P S S S S S S P Mn Mn P S S S S S S P Mn Mn P S S S S S S P Mn Mn P S S S S S S P Mn Mn P S S S S S S P Mn Mn P S S S S S S P Mn Mn P S S S S S S P Mn Mn P S S S S S S P Mn Mn P S S S Ti Si Si Ti Si Si Ti Si Si Ti Si Si Ti Si Si Ti Si Si Ti Si Si Ti Si Si Ti Si Si Ti Si Si Ti Si Si Ti Si Si Ti Si Si Ti Si Si Ti Si Si Ti Si Si Ti Si Si Ti Si Si Ti Si Si Ti Si Si Ti Si Si Ti Si Si Ti Si Si Ti Si Si Ti Si Si Ti Si Si Ti Si Si Ti Si Si Ti Si Si Ti Si Si Ti Si Si Ti Si Si Ti Si Si Ti Si Si Ti Si Si Ti Si Si Ti Si Si Ti Si Si Ti Si Si Ti Si Si Ti Si Si Ti Si Si", "substrate_atoms": 120, "positions_from_the_learned_potential_A": [[6.05, -1.7, 6.57], [3.03, -3.52, 6.57], [6.12, -5.22, 6.58], [8.08, -5.22, 7.09], [2.05, -1.74, 8.19], [5.07, -3.48, 8.19], [5.06, -0.0, 9.29], [1.0, -0.0, 9.8], [7.1, -3.52, 9.81], [4.09, -1.7, 9.81], [2.01, -1.7, 13.07], [5.02, -3.52, 13.07], [8.11, -5.22, 13.08], [4.04, -5.22, 13.59], [4.04, -1.74, 14.69], [7.05, -3.48, 14.69], [1.02, -0.0, 15.78], [2.98, -0.0, 16.3], [3.06, -3.52, 16.3], [6.07, -1.7, 16.3], [3.99, -1.7, 19.57], [7.01, -3.52, 19.57], [4.07, -5.22, 19.58], [6.03, -5.22, 20.09], [6.03, -1.74, 21.18], [3.01, -3.48, 21.18], [3.01, -0.0, 22.28], [4.97, -0.0, 22.79], [5.05, -3.52, 22.8], [2.03, -1.7, 22.8], [12.07, -1.7, 6.57], [9.06, -3.52, 6.57], [12.15, -5.22, 6.58], [14.11, -5.22, 7.09], [8.08, -1.74, 8.19], [11.09, -3.48, 8.19], [11.09, -0.0, 9.29], [7.02, -0.0, 9.8], [13.13, -3.52, 9.81], [10.11, -1.7, 9.81], [8.03, -1.7, 13.07], [11.05, -3.52, 13.07], [14.14, -5.22, 13.08], [10.07, -5.22, 13.59], [10.07, -1.74, 14.69], [13.08, -3.48, 14.69], [7.05, -0.0, 15.78], [9.01, -0.0, 16.3], [9.09, -3.52, 16.3], [12.1, -1.7, 16.3], [10.02, -1.7, 19.57], [13.03, -3.52, 19.57], [10.1, -5.22, 19.58], [12.06, -5.22, 20.09], [12.05, -1.74, 21.18], [9.04, -3.48, 21.18], [9.04, -0.0, 22.28], [11.0, -0.0, 22.79], [11.08, -3.52, 22.8], [8.06, -1.7, 22.8], [9.06, -6.92, 6.57], [6.05, -8.74, 6.57], [3.11, 0.0, 6.58], [5.07, 0.0, 7.09], [5.07, -6.96, 8.19], [8.08, -8.69, 8.19], [8.08, -5.22, 9.29], [4.01, -5.22, 9.8], [10.11, -8.74, 9.81], [7.1, -6.92, 9.81], [5.02, -6.92, 13.07], [8.03, -8.74, 13.07], [5.1, 0.0, 13.08], [1.03, 0.0, 13.59], [7.05, -6.96, 14.69], [10.07, -8.69, 14.69], [4.04, -5.22, 15.78], [6.0, -5.22, 16.3], [6.07, -8.74, 16.3], [9.09, -6.92, 16.3], [7.01, -6.92, 19.57], [10.02, -8.74, 19.57], [1.06, 0.0, 19.58], [3.02, 0.0, 20.09], [9.04, -6.96, 21.18], [6.03, -8.69, 21.18], [6.02, -5.22, 22.28], [7.99, -5.22, 22.79], [8.06, -8.74, 22.8], [5.05, -6.92, 22.8], [15.09, -6.92, 6.57], [12.07, -8.74, 6.57], [9.14, 0.0, 6.58], [11.1, 0.0, 7.09], [11.09, -6.96, 8.19], [14.11, -8.69, 8.19], [14.1, -5.22, 9.29], [10.04, -5.22, 9.8], [16.14, -8.74, 9.81], [13.13, -6.92, 9.81], [11.05, -6.92, 13.07], [14.06, -8.74, 13.07], [11.12, 0.0, 13.08], [7.06, 0.0, 13.59], [13.08, -6.96, 14.69], [16.09, -8.69, 14.69], [10.06, -5.22, 15.78], [12.03, -5.22, 16.3], [12.1, -8.74, 16.3], [15.12, -6.92, 16.3], [13.03, -6.92, 19.57], [16.05, -8.74, 19.57], [7.08, 0.0, 19.58], [9.04, 0.0, 20.09], [15.07, -6.96, 21.18], [12.05, -8.69, 21.18], [12.05, -5.22, 22.28], [14.01, -5.22, 22.79], [14.09, -8.74, 22.8], [11.08, -6.92, 22.8], [3.85, -0.97, 36.63], [1.25, -1.43, 36.5], [8.18, -9.46, 36.49], [2.13, -2.46, 34.36], [0.38, -0.5, 34.39], [9.05, -10.39, 34.38], [1.7, -0.23, 32.23], [8.6, -8.14, 32.22], [12.88, -2.75, 32.22], [9.45, -9.17, 30.06], [2.54, -1.26, 30.09], [6.88, -9.63, 30.08], [3.85, -0.97, 27.97], [1.3, -1.44, 27.89], [8.12, -9.43, 27.91], [7.34, -8.45, 25.6], [0.44, -0.48, 25.83], [9.01, -10.38, 25.86], [9.02, -6.94, 36.63], [6.41, -7.4, 36.5], [7.32, -4.98, 36.49], [7.29, -8.43, 34.36], [5.54, -6.46, 34.39], [8.19, -5.91, 34.38], [6.86, -6.19, 32.23], [7.74, -3.67, 32.22], [5.99, -8.72, 32.22], [8.59, -4.7, 30.06], [7.71, -7.23, 30.09], [6.02, -5.16, 30.08], [9.02, -6.93, 27.96], [6.48, -7.41, 27.9], [7.27, -4.97, 27.89], [6.39, -3.96, 25.63], [5.64, -6.48, 25.82], [8.15, -5.91, 25.81], [8.16, -2.46, 36.63], [5.55, -2.92, 36.5], [6.46, -0.51, 36.49], [6.43, -3.95, 34.36], [4.68, -1.99, 34.39], [7.32, -1.44, 34.38], [6.0, -1.72, 32.23], [12.9, -9.63, 32.22], [5.13, -4.25, 32.22], [7.72, -0.23, 30.05], [6.85, -2.75, 30.08], [5.16, -0.68, 30.09], [8.15, -2.46, 27.93], [5.6, -2.93, 27.9], [6.4, -0.49, 27.88], [11.55, -9.93, 25.6], [4.69, -2.01, 25.84], [7.22, -1.44, 25.8], [13.32, -8.43, 36.63], [10.72, -8.89, 36.5], [11.62, -6.47, 36.49], [11.6, -9.92, 34.36], [9.85, -7.96, 34.39], [12.49, -7.4, 34.38], [11.17, -7.68, 32.23], [12.04, -5.16, 32.22], [10.3, -10.21, 32.22], [12.89, -6.19, 30.06], [12.02, -8.72, 30.08], [10.33, -6.65, 30.08], [13.33, -8.43, 27.94], [10.78, -8.91, 27.9], [11.57, -6.46, 27.89], [10.74, -5.46, 25.61], [9.91, -7.96, 25.85], [12.46, -7.4, 25.82], [12.46, -3.95, 36.63], [9.86, -4.41, 36.5], [10.76, -2.0, 36.49], [10.74, -5.44, 34.36], [8.99, -3.48, 34.39], [11.63, -2.93, 34.38], [10.31, -3.21, 32.23], [11.18, -0.68, 32.22], [9.44, -5.74, 32.22], [12.03, -1.72, 30.06], [11.15, -4.24, 30.08], [9.46, -2.18, 30.08], [12.45, -3.94, 27.95], [9.91, -4.42, 27.89], [10.7, -1.98, 27.89], [9.89, -0.96, 25.62], [9.04, -3.5, 25.82], [11.6, -2.9, 25.81], [17.63, -9.92, 36.63], [15.02, -10.38, 36.5], [15.93, -7.97, 36.49], [9.88, -0.97, 34.36], [14.15, -9.45, 34.39], [16.8, -8.89, 34.38], [15.47, -9.17, 32.23], [4.29, -6.65, 32.22], [8.57, -1.26, 32.22], [5.14, -7.68, 30.06], [16.32, -10.21, 30.09], [14.63, -8.14, 30.08], [17.63, -9.91, 27.95], [15.08, -10.4, 27.9], [15.88, -7.95, 27.91], [15.05, -6.93, 25.67], [14.2, -9.5, 25.82], [16.77, -8.85, 25.83], [4.71, -5.44, 36.63], [14.16, -5.9, 36.5], [3.01, -3.49, 36.49], [15.04, -6.93, 34.36], [13.29, -4.97, 34.39], [3.88, -4.42, 34.38], [14.61, -4.7, 32.23], [3.43, -2.17, 32.22], [13.74, -7.23, 32.22], [4.28, -3.21, 30.06], [3.4, -5.73, 30.08], [13.77, -3.67, 30.08], [4.71, -5.44, 27.94], [14.21, -5.9, 27.9], [2.95, -3.46, 27.9], [2.14, -2.41, 25.59], [13.32, -4.96, 25.81], [3.77, -4.42, 25.83]], "relaxed_positions_A": [[6.05, -1.7, 6.57], [3.03, -3.52, 6.57], [6.12, -5.22, 6.58], [8.08, -5.22, 7.09], [2.05, -1.74, 8.19], [5.07, -3.48, 8.19], [5.06, 0.0, 9.29], [1.0, 0.0, 9.8], [7.1, -3.52, 9.81], [4.09, -1.7, 9.81], [2.01, -1.7, 13.07], [5.02, -3.52, 13.07], [8.11, -5.22, 13.08], [4.04, -5.22, 13.59], [4.04, -1.74, 14.69], [7.05, -3.48, 14.69], [1.02, 0.0, 15.78], [2.98, 0.0, 16.3], [3.06, -3.52, 16.3], [6.07, -1.7, 16.3], [3.98, -1.64, 19.84], [6.97, -3.47, 19.48], [4.05, -5.13, 19.49], [6.02, -5.19, 19.98], [6.05, -1.68, 21.21], [2.99, -3.47, 21.22], [3.03, -0.03, 23.13], [5.26, 0.1, 23.0], [5.16, -3.52, 22.87], [1.96, -2.01, 23.0], [12.07, -1.7, 6.57], [9.06, -3.52, 6.57], [12.15, -5.22, 6.58], [14.11, -5.22, 7.09], [8.08, -1.74, 8.19], [11.09, -3.48, 8.19], [11.09, 0.0, 9.29], [7.02, 0.0, 9.8], [13.13, -3.52, 9.81], [10.11, -1.7, 9.81], [8.03, -1.7, 13.07], [11.05, -3.52, 13.07], [14.14, -5.22, 13.08], [10.07, -5.22, 13.59], [10.07, -1.74, 14.69], [13.08, -3.48, 14.69], [7.05, 0.0, 15.78], [9.01, 0.0, 16.3], [9.09, -3.52, 16.3], [12.1, -1.7, 16.3], [10.08, -1.69, 19.49], [13.04, -3.54, 19.53], [10.07, -5.28, 19.51], [12.04, -5.24, 20.01], [12.1, -1.79, 21.23], [9.04, -3.47, 20.97], [9.05, -0.0, 22.18], [10.93, -0.08, 22.9], [11.0, -3.55, 22.65], [8.11, -1.74, 22.65], [9.06, -6.92, 6.57], [6.05, -8.74, 6.57], [3.11, 0.0, 6.58], [5.07, 0.0, 7.09], [5.07, -6.96, 8.19], [8.08, -8.69, 8.19], [8.08, -5.22, 9.29], [4.01, -5.22, 9.8], [10.11, -8.74, 9.81], [7.1, -6.92, 9.81], [5.02, -6.92, 13.07], [8.03, -8.74, 13.07], [5.1, 0.0, 13.08], [1.03, 0.0, 13.59], [7.05, -6.96, 14.69], [10.07, -8.69, 14.69], [4.04, -5.22, 15.78], [6.0, -5.22, 16.3], [6.07, -8.74, 16.3], [9.09, -6.92, 16.3], [7.0, -6.91, 19.51], [9.97, -8.78, 19.83], [1.11, -0.02, 19.84], [3.01, 0.0, 20.65], [8.97, -6.99, 21.22], [6.06, -8.68, 21.21], [6.03, -5.21, 22.17], [7.99, -5.15, 22.65], [7.83, -8.53, 22.99], [4.93, -6.87, 22.62], [15.09, -6.92, 6.57], [12.07, -8.74, 6.57], [9.14, 0.0, 6.58], [11.1, 0.0, 7.09], [11.09, -6.96, 8.19], [14.11, -8.69, 8.19], [14.1, -5.22, 9.29], [10.04, -5.22, 9.8], [16.14, -8.74, 9.81], [13.13, -6.92, 9.81], [11.05, -6.92, 13.07], [14.06, -8.74, 13.07], [11.12, 0.0, 13.08], [7.06, 0.0, 13.59], [13.08, -6.96, 14.69], [16.09, -8.69, 14.69], [10.06, -5.22, 15.78], [12.03, -5.22, 16.3], [12.1, -8.74, 16.3], [15.12, -6.92, 16.3], [12.97, -6.97, 19.48], [16.13, -8.77, 19.47], [7.09, 0.01, 19.53], [9.08, -0.0, 19.99], [15.07, -6.97, 20.9], [12.05, -8.72, 21.21], [12.05, -5.23, 22.2], [14.04, -5.35, 22.64], [14.18, -8.66, 22.62], [11.01, -6.81, 22.9], [3.85, -0.97, 36.63], [1.25, -1.42, 36.51], [8.18, -9.45, 36.5], [2.13, -2.46, 34.37], [0.38, -0.49, 34.39], [9.05, -10.38, 34.39], [1.7, -0.22, 32.23], [8.6, -8.13, 32.22], [12.88, -2.75, 32.22], [9.44, -9.17, 30.05], [2.55, -1.25, 30.08], [6.89, -9.63, 30.07], [3.84, -0.95, 27.9], [1.3, -1.45, 27.9], [8.13, -9.45, 27.86], [7.31, -8.38, 25.53], [0.47, -0.48, 25.83], [9.01, -10.39, 25.63], [9.02, -6.93, 36.63], [6.41, -7.39, 36.51], [7.32, -4.98, 36.5], [7.29, -8.42, 34.37], [5.54, -6.46, 34.39], [8.19, -5.91, 34.39], [6.86, -6.19, 32.23], [7.74, -3.66, 32.22], [5.99, -8.71, 32.22], [8.58, -4.69, 30.05], [7.71, -7.22, 30.08], [6.02, -5.16, 30.09], [9.01, -6.94, 27.94], [6.46, -7.41, 27.89], [7.27, -4.96, 27.89], [6.39, -3.94, 25.57], [5.58, -6.42, 25.81], [8.15, -5.88, 25.8], [8.16, -2.46, 36.63], [5.55, -2.92, 36.51], [6.46, -0.5, 36.5], [6.43, -3.95, 34.37], [4.68, -1.98, 34.39], [7.32, -1.43, 34.39], [6.0, -1.71, 32.23], [12.9, -9.62, 32.22], [5.13, -4.24, 32.22], [7.72, -0.22, 30.05], [6.84, -2.74, 30.09], [5.15, -0.69, 30.07], [8.16, -2.46, 27.96], [5.59, -2.93, 27.9], [6.42, -0.5, 27.89], [11.63, -9.95, 25.56], [4.68, -2.03, 25.81], [7.3, -1.46, 25.8], [13.32, -8.42, 36.63], [10.72, -8.88, 36.51], [11.62, -6.47, 36.5], [11.6, -9.91, 34.37], [9.85, -7.95, 34.39], [12.49, -7.4, 34.39], [11.17, -7.68, 32.23], [12.04, -5.15, 32.22], [10.3, -10.21, 32.22], [12.89, -6.19, 30.05], [12.01, -8.71, 30.09], [10.32, -6.65, 30.08], [13.33, -8.43, 27.96], [10.78, -8.91, 27.9], [11.58, -6.47, 27.89], [10.73, -5.49, 25.56], [9.91, -8.0, 25.83], [12.47, -7.44, 25.81], [12.46, -3.95, 36.63], [9.86, -4.41, 36.51], [10.76, -2.0, 36.5], [10.74, -5.44, 34.37], [8.99, -3.48, 34.39], [11.63, -2.92, 34.39], [10.31, -3.2, 32.23], [11.18, -0.68, 32.22], [9.44, -5.73, 32.22], [12.03, -1.71, 30.05], [11.15, -4.23, 30.09], [9.47, -2.18, 30.09], [12.45, -3.95, 27.96], [9.9, -4.43, 27.88], [10.72, -1.99, 27.9], [9.93, -0.94, 25.61], [9.01, -3.47, 25.78], [11.59, -2.95, 25.8], [17.63, -9.91, 36.63], [15.02, -10.37, 36.51], [15.93, -7.96, 36.5], [9.88, -0.96, 34.37], [14.16, -9.44, 34.39], [16.8, -8.89, 34.39], [15.47, -9.17, 32.23], [4.29, -6.64, 32.22], [8.58, -1.26, 32.22], [5.14, -7.67, 30.06], [16.32, -10.2, 30.09], [14.63, -8.14, 30.1], [17.63, -9.92, 27.94], [15.07, -10.4, 27.9], [15.88, -7.95, 27.92], [15.03, -6.93, 25.63], [14.2, -9.47, 25.81], [16.78, -8.82, 25.82], [4.71, -5.44, 36.63], [14.16, -5.9, 36.51], [3.01, -3.49, 36.5], [15.04, -6.93, 34.37], [13.29, -4.97, 34.39], [3.88, -4.42, 34.39], [14.61, -4.69, 32.23], [3.43, -2.17, 32.22], [13.74, -7.22, 32.22], [4.28, -3.21, 30.05], [3.4, -5.72, 30.09], [13.77, -3.67, 30.09], [4.71, -5.43, 27.96], [14.19, -5.91, 27.9], [2.96, -3.46, 27.89], [2.09, -2.48, 25.54], [13.27, -4.97, 25.79], [3.8, -4.45, 25.81]], "largest_force_eV_per_A": 0.078}, "run_times": ["structure search with the learned potential PET-MAD and D3 (246 atoms): 313 s on 16 vCPUs (AMD EPYC).", "r²SCAN+rVV10 potentials and edges of a bulk crystal in our DFT code (10 atoms): 22 s on 16 vCPUs (AMD EPYC).", "HSE06 band edges of a bulk crystal in our DFT code (10 atoms): 52 s on 16 vCPUs (AMD EPYC).", "r²SCAN+rVV10 relaxation of a slab in our DFT code (246 atoms): 1,560 s on 60 vCPUs (Intel Xeon).", "r²SCAN+rVV10 single point of a slab in our DFT code, 3 runs (120 to 246 atoms): 58 to 518 s each on 16 vCPUs (AMD EPYC, Intel Xeon).", "r²SCAN+rVV10 relaxation of a slab in our DFT code, 2 runs (120 to 126 atoms): 111 to 161 s each on 16 vCPUs (AMD EPYC).", "r²SCAN+rVV10 relaxation of a slab in our DFT code, with no result as it stopped with an error, 2 runs: 826 to 1,103 s each on 16 vCPUs (Intel Xeon)."]}